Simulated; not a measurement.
{"property": "segregation of a dopant, solute or vacancy to a planar fault", "host": "ZnSe", "host_structure": "zinc-blende", "fault": "intrinsic stacking fault on (1 1 1)", "guest": "Hg on a site of Zn, neutral", "series": ["Guests on sites of Zn at the intrinsic stacking fault on (1 1 1) in zinc-blende ZnSe"], "definition": "A segregation energy is that of the cell with the guest at a site, less that with it at the reference, 12.7 Å from the fault's middle. A negative one means that the fault binds the guest. The record is for this charge alone, which needn't be the stable one.", "method": "r²SCAN, with plane waves and PAW, in a fixed periodic cell of 192 sites, in which the faults lie 26 Å apart and the guest 13.9 Å from its images. The learned potential PET-MAD, which knows no charge, relaxed 20 starts, with the guest or its neighbours pushed off each site. r²SCAN relaxed every atom, from each ideal site, shaken and without symmetry. The plane waves faded out smoothly about a cutoff of 450 eV, with Gaussian smearing of 0.01 eV, and energies are taken to zero width. The k-mesh was 2×2×1, shifted off Γ. The DFT code's search for lower electronic states ran on each final structure, and included magnetic ones. HSE06 and PBEsol repeated the main sites as single points on r²SCAN's structures, at 330 and 330 eV. The structures were scaled by 0.994 for PBEsol, which brings the pure host to that functional's own volume. There is no spin–orbit coupling, and no vibration or temperature. Neighbours are listed out to 2.99 Å, or to 1.22 times the nearest one's distance if that is more.", "known_errors": "No segregation energy has been checked against a measurement. Wider or longer cells moved ten guests' energies by 0.003 eV (3%) on average, and at most by 0.019. A search with about three times the starts, and harder shakes, changed one of 32 cases drawn at random by over 0.01 eV: an interstitial H, by 0.08. None of those guests had a lone pair.", "segregation_energy_on_the_site_nearest_the_fault's_middle_eV": {"r2SCAN": -0.012, "HSE06": -0.007, "PBEsol": -0.01}, "agreement": "A method is within 0.01 of zero, so the sign is unsure. They span 0.005, or 52% of their mean size.", "sites": [{"height_ang": 0.41, "segregation_energy_eV": {"r2SCAN": -0.012, "HSE06": -0.007, "PBEsol": -0.01}, "r2SCAN": {"without_the_guest": {"stacking": "hexagonal", "neighbours_ang": "4 Se at 2.457", "bader_charge_e": 0.84}, "neighbours_ang": "1 Se at 2.626, 3 Se at 2.638", "move_off_the_site_ang": 0.02, "bader_charge_e": 0.43, "gap_on_a_mesh_that_misses_the_band_edges_eV": 2.58}}, {"height_ang": -2.87, "segregation_energy_eV": {"r2SCAN": -0.012, "HSE06": -0.009, "PBEsol": -0.011}, "r2SCAN": {"without_the_guest": {"stacking": "hexagonal", "neighbours_ang": "4 Se at 2.456", "bader_charge_e": 0.84}, "neighbours_ang": "4 Se at 2.633", "move_off_the_site_ang": 0.01, "bader_charge_e": 0.43, "gap_on_a_mesh_that_misses_the_band_edges_eV": 2.57}}, {"height_ang": 3.69, "segregation_energy_eV": {"r2SCAN": 0.002}, "r2SCAN": {"without_the_guest": {"stacking": "cubic", "neighbours_ang": "4 Se at 2.454", "bader_charge_e": 0.84}, "neighbours_ang": "1 Se at 2.625, 3 Se at 2.635", "move_off_the_site_ang": 0.02, "bader_charge_e": 0.43, "gap_on_a_mesh_that_misses_the_band_edges_eV": 2.58}}, {"height_ang": 10.23, "segregation_energy_eV": {"r2SCAN": 0.0}, "r2SCAN": {"without_the_guest": {"stacking": "cubic", "neighbours_ang": "4 Se at 2.454", "bader_charge_e": 0.84}, "neighbours_ang": "4 Se at 2.631", "move_off_the_site_ang": 0.0, "bader_charge_e": 0.42, "gap_on_a_mesh_that_misses_the_band_edges_eV": 2.57}}, {"height_ang": -12.69, "role": "the reference", "stands_at_eV": 0.0, "r2SCAN": {"without_the_guest": {"stacking": "cubic", "neighbours_ang": "4 Se at 2.454", "bader_charge_e": 0.84}, "neighbours_ang": "4 Se at 2.631", "move_off_the_site_ang": 0.0, "bader_charge_e": 0.42, "gap_on_a_mesh_that_misses_the_band_edges_eV": 2.57}}], "change_in_the_fault's_energy_for_each_percent_of_those_sites_mJ_per_m2": {"about": "It's an estimate for dilute guests spread at random, with no segregation. One part sums the energies on the 3 atomic planes of Zn nearest the fault, and is uncertain by about 0.2, from the reference alone. The other is from the fault's own stress, as each per cent changes the lattice by +0.087%, taken as alike along all axes.", "r2SCAN": 0.0, "its_parts": {"from_the_sites": -0.2, "from_the_lattice": 0.2}}, "relaxation_volume_at_the_reference_from_the_cell's_pressure_r2SCAN_ang3": 11.9, "clean_fault_r2SCAN": {"energy_mJ_per_m2": 18.9, "expansion_along_the_normal_ang": 0.024, "volume_for_each_site_ang3": 22.77}, "perfect_crystal_r2SCAN": {"space_group": "F-43m (216)", "unstrained_cell_to_which_the_indices_refer": {"a_ang": 5.667, "b_ang": 5.667, "c_ang": 5.667, "alpha": 90.0, "beta": 90.0, "gamma": 90.0}, "bulk_modulus_at_fixed_shape_and_sites_GPa": 65, "unstrained_gap_eV": 1.88}, "structures_r2SCAN": {"about": "The atoms are those nearest the guest, in Å from it, with z along the fault's normal.", "cell_ang": [[12.021, -6.94, 0.0], [0.0, 13.88, 0.0], [0.0, 0.0, 26.197]], "at_a_height_of_0.41_ang": ["Hg 0.000 0.000 0.000", "Se 0.000 0.000 2.626", "Se -2.144 -1.238 -0.908", "Se 0.000 2.476 -0.908", "Se 2.145 -1.238 -0.908", "Zn -2.033 -1.174 3.298", "Zn 0.001 2.348 3.298", "Zn 2.034 -1.174 3.298", "Zn -4.050 -0.002 -0.021", "Zn 2.024 3.509 -0.021", "Zn 4.051 -0.002 -0.021", "Zn -2.027 -3.507 -0.021", "Zn 2.028 -3.507 -0.021", "Zn -2.023 3.510 -0.021", "Zn -2.024 -1.169 -3.351", "Zn 0.001 2.338 -3.351", "Zn 2.025 -1.169 -3.351", "Se 0.001 0.000 -4.117"], "at_the_reference": ["Hg 0.000 0.000 0.000", "Se 2.146 1.239 -0.883", "Se 0.000 -2.478 -0.883", "Se -2.147 1.239 -0.883", "Se -0.001 0.000 2.633", "Zn 2.025 3.509 -0.001", "Zn 4.051 0.000 -0.001", "Zn 2.026 -3.508 -0.001", "Zn -2.025 3.509 -0.001", "Zn -2.027 -3.508 -0.001", "Zn -4.052 0.000 -0.001", "Zn 2.030 -1.172 3.311", "Zn -2.031 -1.172 3.311", "Zn 0.000 2.345 3.311", "Zn 2.026 1.170 -3.320", "Zn 0.000 -2.339 -3.320", "Zn -2.027 1.170 -3.321"]}, "run_times": ["r²SCAN relaxation of the perfect crystal, in the DFT code (2 atoms): 9 s on 8 vCPUs (AMD EPYC).", "r²SCAN relaxation of a fault, with single points of it and of the perfect crystal, in the DFT code (16 atoms): 96 s on 16 vCPUs (AMD EPYC).", "a search of a guest's sites and forms on the learned potential PET-MAD (192 atoms): 79 s on 16 vCPUs (Intel Xeon).", "r²SCAN runs of the wide cell without a guest, in the DFT code, 2 runs (192 atoms): 71 to 373 s each on 16 vCPUs (AMD EPYC, AMD EPYC 9755).", "r²SCAN relaxation and single point of a guest at one site, in the DFT code, 5 runs (192 atoms): 653 to 1,110 s each on 16 vCPUs (AMD EPYC, Intel Xeon).", "HSE06 single points on r²SCAN's structures, in the DFT code (192 atoms): 80 s on one H100.", "PBEsol search for the perfect crystal's volume, in the DFT code (2 atoms): 4 s on 8 vCPUs (AMD EPYC).", "PBEsol single points on r²SCAN's structures, in the DFT code, 3 runs (192 atoms): 259 to 304 s each on 16 vCPUs (Intel Xeon 6975P-C)."]}